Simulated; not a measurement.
{"formula": "Sr14Sn3P12", "space_group": "R3", "property": "band gap", "method": {"name": "HSE06, without phonons or spin–orbit coupling, but for the values that name the coupling", "program": "dft", "known_error": "In our tests on 150 semiconductors to which it gave 1 to 4 eV, HSE06 missed the measured gap by 0.3 eV on average, and was up to about 1 eV too narrow in ionic ones."}, "notes": ["HSE06's band edges were sought on its k-mesh, at points where the ground state's bands lie at or near their edges, and where its own levels pointed to a narrower gap. So a place that symmetry doesn't fix is usually taken from those bands, and is only rough.", "The change that spin–orbit coupling makes to the gap is from HSE06 made self-consistent with it.", "Coordinates of k are in the reciprocal axes of the conventional cell."], "structure": {"cell": {"a": 12.744, "c": 16.995}, "sites": [["Sr", "3a", 0, 0, 0], ["Sr", "3a", 0, 0, 0.2118], ["Sr", "9b", 0.0399, 0.4432, 0.8239], ["Sr", "9b", 0.0445, 0.5955, 0.0867], ["Sr", "9b", 0.0445, 0.5937, 0.5816], ["Sr", "9b", 0.0697, 0.4749, 0.3408], ["Sn", "3a", 0, 0, 0.3988], ["Sn", "3a", 0, 0, 0.565], ["Sn", "3a", 0, 0, 0.7926], ["P", "9b", 0.161, 0.71, 0.7677], ["P", "9b", 0.1689, 0.465, 0.0084], ["P", "9b", 0.1701, 0.7183, 0.2617], ["P", "9b", 0.1722, 0.4582, 0.5268]], "relaxed_in": "r²SCAN+rVV10", "starting_structure": "a guess, made by putting other elements into another crystal's structure, and relaxing or resizing it with learned potentials"}, "values": {"band_gap_eV": 1.69, "gap_type": "direct", "valence_top_at": "near k = (0.06, −0.04, 0.74)", "conduction_bottom_at": "near k = (0.06, −0.04, 0.74)", "least_direct_gap_eV": 1.69, "band_gap_with_spin_orbit_eV": 1.69, "least_direct_gap_with_spin_orbit_eV": 1.69}, "ground_state": {"method": "r²SCAN+rVV10", "program": "dft", "energy_above_hull_meV_per_atom": 0, "band_gap_eV": 1.37, "band_gap_with_spin_orbit_eV": 1.37, "magnetic_order": "none"}, "notes_on_the_results": {"notes": ["The valence bands are as high at a point near k = (0.32, −0.27, 0.72), to within 0.01 eV."]}, "run_times": {"this_property": ["HSE06 single point with band energies (29 atoms, 3×3×3 k-mesh, bands at 6 k-points): 85 s on 32 vCPUs (AMD EPYC).", "HSE06 single point with band energies (29 atoms, 9 k-points, bands at 2 k-points): 81 s on 16 vCPUs (AMD EPYC).", "HSE06+SOC single point with band energies (29 atoms, 9 k-points, bands at 2 k-points): 16 min on 8 vCPUs (AMD EPYC).", "Together these used 3.3 vCPU-hours."]}}